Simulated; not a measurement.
{"series": "Single impacts of Kr at 25 eV on bare faces of the class: metal, along the normal, aimed at a point 0.1 Å from the highest atom of the first element in the host's formula", "what_changes": "the material or face, and with it the cell", "about": "These values are gathered from the members' own records, and the series may have further members that aren't given here. A pair of members is compared in the methods that have both. The methods disagree on it if two put it in opposite orders, each by more than any stated margin, and it's otherwise too close to tell if one is within that margin. Signs are counted likewise. A percentage is null where the mean size is within the margin. Agreement between methods doesn't show that they're right.", "quantities": [{"quantity": "the share of its energy that the projectile takes away, in %", "methods_and_checks": ["Each value is from one trajectory of a neutral atom into a slab at rest, by Born–Oppenheimer dynamics in VASP in the functional that is named. In r²SCAN this method passed our check against measured scattering and trapping of noble gases on Pt and W, which doesn't test damage or sputtering. The periodic cells are small, which can change what leaves and the damage. Such cells were tested against much larger ones with Ar, on a learned potential. Where either cell lost an atom off its top, both lost as many in about 70%. The counts of broken bonds differed by 28% of their mean. Bonds are judged by distance."], "members": [{"member": "bare Cu(111)", "note": "In r²SCAN: The Kr is reflected, and keeps 0.55 eV (2.2% of its energy). Nothing else leaves within 602 fs. No bond is left broken or new. Its own record lists a doubt.", "r²SCAN": 2.2}, {"member": "bare Mo(110)", "note": "In r²SCAN: The Kr is reflected, and keeps 1.37 eV (5.5% of its energy). Nothing else leaves within 702 fs. No bond is left broken or new. Its own record lists a doubt.", "r²SCAN": 5.5}, {"member": "bare Ru(0001)", "note": "In r²SCAN: The Kr is reflected, and keeps 2.42 eV (9.7% of its energy). Nothing else leaves within 702 fs. No bond is left broken or new. Its own record lists a doubt.", "r²SCAN": 9.7, "PBEsol": 8.6, "RPBE": 11.3}, {"member": "bare W(110)", "note": "In r²SCAN: The Kr is reflected, and keeps 6.21 eV (24.9% of its energy). Nothing else leaves within 368 fs. No bond is left broken or new.", "r²SCAN": 24.9}]}, {"quantity": "the projectile's greatest depth beneath the host's highest atom, in Å", "methods_and_checks": ["Each value is from one trajectory of a neutral atom into a slab at rest, by Born–Oppenheimer dynamics in VASP in the functional that is named. In r²SCAN this method passed our check against measured scattering and trapping of noble gases on Pt and W, which doesn't test damage or sputtering."], "members": [{"member": "bare Cu(111)", "note": "Its own record lists a doubt.", "r²SCAN": -1.14}, {"member": "bare Mo(110)", "note": "Its own record lists a doubt.", "r²SCAN": -1.44}, {"member": "bare Ru(0001)", "note": "Its own record lists a doubt.", "r²SCAN": -1.42, "PBEsol": -1.41, "RPBE": -1.42}, {"member": "bare W(110)", "r²SCAN": -1.53}]}, {"quantity": "the greatest kinetic energy of any of the slab's atoms, in eV", "methods_and_checks": ["Each value is from one trajectory of a neutral atom into a slab at rest, by Born–Oppenheimer dynamics in VASP in the functional that is named. In r²SCAN this method passed our check against measured scattering and trapping of noble gases on Pt and W, which doesn't test damage or sputtering."], "members": [{"member": "bare Cu(111)", "note": "Its own record lists a doubt.", "r²SCAN": 17.06}, {"member": "bare Mo(110)", "note": "Its own record lists a doubt.", "r²SCAN": 17.68}, {"member": "bare Ru(0001)", "note": "Its own record lists a doubt.", "r²SCAN": 16.33, "PBEsol": 16.67, "RPBE": 16.07}, {"member": "bare W(110)", "r²SCAN": 15.42}]}, {"quantity": "the potential energy at the step with the greatest force on the projectile, in eV", "methods_and_checks": ["Single points in VASP on structures from one r²SCAN trajectory for each member, counted from the slab at rest and the projectile far away. All the methods share those structures, and what an impact leaves is partly chance, so their agreement doesn't make a jump between members a trend. No such energy has been checked against a measurement."], "members": [{"member": "bare Cu(111)", "note": "Its own record lists a doubt.", "r²SCAN": 12.21, "r²SCAN+rVV10": 11.96, "PBEsol": 11.65, "RPBE": 13.23}, {"member": "bare Mo(110)", "note": "Its own record lists a doubt.", "r²SCAN": 14.85, "r²SCAN+rVV10": 14.6, "PBEsol": 13.9, "RPBE": 15.4}, {"member": "bare Ru(0001)", "note": "Its own record lists a doubt.", "r²SCAN": 14.98, "r²SCAN+rVV10": 14.71, "PBEsol": 14.22, "RPBE": 15.82}, {"member": "bare W(110)", "r²SCAN": 18.61, "r²SCAN+rVV10": 18.36, "PBEsol": 17.68, "RPBE": 19.31}], "agreement": {"margin": 0.2, "all methods": {"on_each_member's_sign": {"agree": 4, "disagree": 0}, "on_each_pair's_order": {"agree": 5, "disagree": 0, "too_close_to_tell": 1}}, "r²SCAN+rVV10 against r²SCAN": {"on_each_member's_sign": {"agree": 4, "disagree": 0}, "on_each_pair's_order": {"agree": 5, "disagree": 0, "too_close_to_tell": 1}, "mean_difference": -0.255, "mean_absolute_difference_as_percent_of_the_mean_size": 1.7, "mean_absolute_difference_in_changes_between_members_as_percent_of_their_mean_size": 0.3}, "PBEsol against r²SCAN": {"on_each_member's_sign": {"agree": 4, "disagree": 0}, "on_each_pair's_order": {"agree": 5, "disagree": 0, "too_close_to_tell": 1}, "mean_difference": -0.8, "mean_absolute_difference_as_percent_of_the_mean_size": 5.3, "mean_absolute_difference_in_changes_between_members_as_percent_of_their_mean_size": 6.9}, "RPBE against r²SCAN": {"on_each_member's_sign": {"agree": 4, "disagree": 0}, "on_each_pair's_order": {"agree": 5, "disagree": 0, "too_close_to_tell": 1}, "mean_difference": 0.777, "mean_absolute_difference_as_percent_of_the_mean_size": 5.1, "mean_absolute_difference_in_changes_between_members_as_percent_of_their_mean_size": 8.0}}}]}